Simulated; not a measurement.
{"formula": "RbGd(SO4)2", "space_group": "P2/c", "property": "magnetic ground state among collinear orders", "method": {"name": "r²SCAN", "program": "dft", "known_error": "On compounds whose moments are Gd's in our tests, it told rightly whether a magnet has a net moment or is an antiferromagnet in 74 of 88, and gave a net moment to 14 of the 68 antiferromagnets. Its competing phases and elements may have used any of our builds. Put on one zero, their energies agreed within 0.13 meV per atom in nine of ten, but about one magnetic run in fifty ended in another state."}, "notes": ["The moments are spins alone, and a site's is that within a sphere whose radius is about 0.4 of its atom's shortest bond.", "This is the lowest state found from 12 collinear starts.", "The gap in r²SCAN is typically 20 to 30% too narrow, by our tests."], "caution": "Some of these results are doubtful; see the notes after them.", "structure": {"cell": {"a": 8.833, "b": 5.205, "c": 7.768, "beta": 95.57}, "sites": [["Rb", "2e", 0, 0.1928, 0.25], ["Gd", "2f", 0.5, 0.1098, 0.25], ["S", "4g", 0.2806, 0.316, 0.8421], ["O", "4g", 0.1405, 0.3084, 0.9238], ["O", "4g", 0.2748, 0.1485, 0.6866], ["O", "4g", 0.3192, 0.4174, 0.2964], ["O", "4g", 0.4145, 0.2076, 0.9565]], "relaxed_in": "r²SCAN", "starting_structure": "a guess, made by putting other elements into another crystal's structure, and relaxing or resizing it with learned potentials"}, "values": {"magnetic_order": "ferromagnetic", "kind_of_order_is_decided_in_this_method": false, "net_moment_μB_per_formula_unit": 7.0, "magnetisation_T": 0.46, "site_moments_μB": {"Gd": 6.87}}, "ground_state": {"method": "r²SCAN", "program": "dft", "energy_above_hull_meV_per_atom": 0}, "notes_on_the_results": {"notes": ["The lowest orders that were compared lie within 1 meV per magnetic atom of each other, so in this method the crystal would order only below about 10 K, if at all, unless other pairs of spins couple more strongly.", "The magnetic order is undecided, since the lowest states are too close to rank with confidence. One of them has opposed spins and no net moment, and the values are for another."]}}